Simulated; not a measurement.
{"film": "amorphous Ga–Zn oxide (Ga:Zn = 2:1)", "defect": "an added N₂ molecule", "series": "N₂ molecules in amorphous Ga–Zn oxide (Ga:Zn = 2:1), from site to site", "method": "Plane-wave PAW DFT in our DFT code, at the one k-point (¼, ¼, ¼) and at the film's own fixed lattice. r²SCAN found the structures, with the middle of a smooth cutoff at 330 eV in the searches and then at 540 eV. HSE06, DD-PBE0 and HISS are single points at those structures, at 510 eV. DD-PBE0 has 1/ε∞ = 0.313 of exact exchange, by the film's calculated ε∞, and HISS is a double range-separated hybrid. An even number of electrons was relaxed without spin, and then tested for a lower magnetic state in r²SCAN, but not in the hybrids. \"HSE06, relaxed\" is no single point, but has each structure converged again in HSE06. At each charge DFT relaxed starting structures about the site. Where a first round of those gave a form of the wanted sort, with an even number of electrons, a learned potential proposed more. The lowest form of that sort was taken, which needn't be the lowest in the cell. Where hops were searched, it then settled, step by step, into any lower minimum that it reaches with its charge kept, either over less than 0.2 eV or, if that minimum is no hop away, by a way no higher than its lowest hop. The film wasn't annealed about it. Only whole, neutral N₂ was searched. The first starts lay within about 3.5 Å of the chosen O, and were followed wherever they relaxed to. No dispersion correction was added, which would lower a molecule's energy in the film. Its turning and rattling are treated as harmonic vibrations, which is crude in a wide void. A formation energy counts from the free molecule at rest. The edges are from a 2×2×2 mesh through Γ. Electrons that spread over more than a quarter of the atoms are the band's, and give no value. Atoms' charges and spins, lengths and harmonic wavenumbers are r²SCAN's, the last with all but the defect's own atoms held. A free energy adds the ideal gases, those atoms' modes and an O₂'s spin states, less the chosen O's three modes for each O of the film that those atoms include or replace, and no other change in the film's vibrations or edges. To see whether the glass itself had relaxed, each of r²SCAN's forms was undone and relaxed, which can miss a gain. A form one hop away wasn't, and may include one. It's the end of a hop that was recorded, and others may end lower. In, Ga and Zn count as bonded to O, F or N within 2.65, 2.35 and 2.5 Å, and to Cl within 0.35 more. Two anions are bonded within 2.1 Å, or 2.3 with Cl. A metal's count of O leaves out an added O₂. Its bond to O is broken or made if it passes that length by 0.15 Å on both sides. Coordinates are in Å from the middle of the defect's anions, or from the O that has most of a lone hole, as are a form's distances to the chosen site and to other forms. The film's change leaves out any atom that is added or taken out, with its bonds.", "film's_making": "The film is modelled by 8 cubic, periodic and stoichiometric cells of 168 atoms, with no surface and no hydrogen of their own. A learned potential cooled each from a melt, at 10 K/ps from 1,900 to 700 K, at no pressure. r²SCAN relaxed the cells to zero pressure, though a cube keeps a shear stress of about 1 GPa, and aged them: it put a vacancy (neutral, and +2) or a proton at each O, or a hydride beside each metal atom, relaxed, undid that and relaxed again, and kept any form that was over 0.04 eV lower with no O–O or metal–metal bond. A wider search can still find lower ones. A sputtered or ALD film isn't made so, and its structure may differ.", "known_errors": "At 30 sites of ten such defects in three compositions, r²SCAN's search was repeated with up to twice the starts and other random shakes. Of their 55 forms, 51 kept their energy within 0.05 eV. The other four differed by 0.3 to 0.5 eV (20 to 35% of r²SCAN's mean gap), two each way, so a search can miss a lower form. In cells four times as large, relaxed again in r²SCAN at the lower cutoff and with no new search, 55 formation energies moved by 0.13 eV, and 39 levels by 0.12 (root mean squares; both about 9% of that gap). Those of charged added O, of two holes and of two trapped electrons moved by up to 0.5. At the same structures, 16 r²SCAN levels differed in VASP by 0.04 eV, and 47 formation energies by 0.08 (root mean squares; 3 and 6% of that gap).", "lab_check": "No energy or level of this defect in an amorphous film was compared with a measurement, so those and their trends with composition are unchecked.", "cell": {"atoms": "Ga48 Zn24 O96", "side_Å": 12.79, "film's_density_g/cm³": 5.08}, "site": "cell 5, site 141, an O that was chosen beside its cell's widest void", "cell's_gap_eV": {"r²SCAN": 2.04, "HSE06": 3.27, "DD-PBE0": 4.62, "HISS": 4.23, "HSE06, relaxed": 3.29}, "charges": [{"charge": "0", "starting_structures": "27", "it_is": "an N₂ molecule", "bonds": ["N–N at 1.094 Å"], "its_anions": [{"atom": "N", "its_metals_(and_how_many_O_each_has)": "none", "Bader_charge_e": -0.05}, {"atom": "N", "its_metals_(and_how_many_O_each_has)": "none", "Bader_charge_e": 0.0}], "from_the_chosen_site_Å": 2.87, "film's_change": {"furthest_move": "O by 0.16 Å"}, "atoms_within_3.5_Å_xyz": "N -0.53 0.11 -0.04; N 0.53 -0.11 0.04; O -0.06 2.64 1.24; O -1.96 -1.57 1.65; O 0.61 -2.95 -0.08; O 0.06 2.51 -1.83; O -1.86 -0.01 -2.61; Zn -1.20 -2.95 0.51; Ga 0.24 -2.66 -1.84; O 0.83 -1.28 -2.93; Zn -1.81 1.86 -2.05; Ga 0.76 3.23 -0.27; O 3.44 0.15 0.43", "its_own_atoms'_wavenumbers_cm⁻¹": [2406, 177, 167, 158, 102, 72], "formation_energy_eV": {"r²SCAN": 0.22, "HSE06": 0.54, "DD-PBE0": 0.51, "HISS": 0.46, "HSE06, relaxed": 0.54}, "to_add_for_a_free_energy_eV": {"against": "1 bar of N₂", "100 °C": 0.54}}], "note_on_the_runs": "A run of rough relaxations has up to four, with the time of all and the steps of the longest.", "run_times": ["rough r²SCAN relaxations of a search, in our DFT code, 9 runs (168 to 170 atoms): 62 to 1,367 s each on 4 vCPUs (AMD EPYC, Intel Xeon).", "relaxations with a learned potential, and not DFT (170 atoms): 7 s on one shared H100.", "r²SCAN relaxation and single point, in our DFT code, 2 runs (168 to 170 atoms): 351 to 411 s each on 8 vCPUs (Intel Xeon).", "single points in HSE06, DD-PBE0, HISS, with the search for lower states, in our DFT code, 2 runs (168 to 170 atoms): 38 to 46 s each on one H100.", "HSE06 relaxation and single point, in our DFT code, 2 runs (168 to 170 atoms): 25 to 36 s each on one H100.", "r²SCAN force constants by finite differences, in our DFT code, 2 runs (168 to 170 atoms): 183 to 355 s each on 8 vCPUs (AMD EPYC).", "the molecule N₂ in each method, with its modes, in our DFT code (2 atoms): 212 s on 8 vCPUs (Intel Xeon).", "single points in r²SCAN, HSE06, DD-PBE0, HISS, with the search for lower states, in our DFT code (168 atoms): 124 s on one H100.", "single points in HSE06, with the search for lower states, in our DFT code (168 atoms): 37 s on one H100."]}